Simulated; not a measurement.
{"material": "P6₃/mmc WB₂(0001) on P6₃/mmc InGaO₃(0001)", "family": "metals on semiconductors and insulators", "design": {"substrate": "InGaO3", "film": "WB2", "fit": 1}, "method": "One abrupt interface between two stoichiometric slabs in vacuum, at 0 K, with the film strained to the substrate. Indices are on the axes of each space group's standard setting. Each crystal was relaxed beforehand in r²SCAN+rVV10 in VASP. The learned potential PET-MAD ranked its faces and endings, and with D3 chose the arrangement, and but for magnetic metals and some other magnets set the film's thinning and inner displacements and each slab's far face, which DFT holds as they are. r²SCAN+rVV10 in our DFT code (PAW, 480 eV, dipole correction) relaxed up to 6 Å on each side of the interface, and the same atoms of each slab alone, for up to three pairs of endings. The values are those of the pair with the highest work of separation less the cost of its two cuts, which is the potential's less what the bare slabs gain in DFT. Band edges are those of the unstrained bulk crystals in HSE06, plus any spin–orbit shift from r²SCAN in VASP, lined up by the atoms' potentials in each slab's middle, and followed to the interface along any field there.", "check_against_measurements": {"summary": "The barriers were compared with published measurements on 249 pairs, whatever face was measured and with a pair's two barriers related by its measured gap, and were 0.45 eV off for electrons and 0.53 for holes (root mean square), with the largest misses on wide gaps. Their differences between two substrates under one metal beat predicting none, though for electrons only narrowly without the gaps of over 5 eV, but those between two metals on one substrate didn't: they were 0.44 eV off against 0.38, though 70% of those measured at 0.2 eV or more had the right sign. The works were compared with those of 62 pairs, mostly from liquid drops on ceramics or glass and then raised by 28% (the median by which the solid metals' calculated surface energies exceed their liquids' measured surface tensions), and were 0.76 J/m² too high on average, most of all on nitrides, SiC and diamond, and their differences were worse than predicting none (1.04 against 0.54 J/m²). The dipole is unchecked. Where two metals' barriers were calculated to differ by 0.65 eV or more, the measured difference was typically a third of that, so a ranking of metals is the calculation's, and may not hold in real contacts. The 25 electron barriers that were calculated at 0.6 eV or less, with 1.5 eV or more for holes, were 0.5 eV too low on average. About a fifth of the library was added after this comparison: most of its magnets, ordered alloys and semimetals, every crystal of over 24 atoms, and those with Pr, Nd or a noble gas. Eleven electron barriers with those metals, seven of them Cr's, were then 0.77 eV off, or 0.43 without Cr on BN, which was 2.2 eV too low. Three more were stopped unfinished.", "properties": {"electron barrier": {"bar": "missed, with an error in a change of substrate of 0.63 eV, against a bar of 0.40 and 1.31 for predicting no change", "least_change_taken_as_resolved": "0.65 eV"}, "hole barrier": {"bar": "missed, with an error in a change of substrate of 0.80 eV, against a bar of 0.40 and 1.71 for predicting no change", "least_change_taken_as_resolved": "0.8 eV"}}, "failed": {"a barrier's change between two metals on one substrate": "an error of 0.44 eV, against a bar of 0.40 and 0.38 for predicting no change", "work of separation": "an error in a change of 1.04 J/m², against a bar of 0.45 and 0.54 for predicting no change"}}, "known_limit": "Against measurements of liquid metals on crystals with a gap, this method's works of separation did worse than predicting no change. They are those of ideal, clean faces, and can be many times the measured ones, above all on diamond, SiC and nitrides.", "warnings": ["Nothing tests how far the two crystals would react in time, or whether this interface could be grown. Other faces, endings or oxygen contents can give very different values."], "caution": "Some of these results are doubtful; see the notes after them.", "substrate": {"formula": "InGaO3", "space_group": "P6_3/mmc", "lattice_lengths_A": [3.322, 3.322, 12.027], "face": "(0001)", "cells_in_the_ending": 2, "outer_planes_before_relaxing": "GaO, O₂ at 2.0 Å", "on_the_relaxed_bare_face": "each element's outermost atom lies at a depth of 0.0 Å for O, 0.7 Å for Ga and 3.5 Å for In", "hse06_gap_eV": 3.3, "r2scan_rvv10_gap_without_spin_orbit_coupling_eV": 2.19, "spin_orbit_coupling_included": true, "bare_ionisation_energy_eV": 8.01, "bare_electron_affinity_eV": 4.71}, "film": {"formula": "WB2", "space_group": "P6_3/mmc", "lattice_lengths_A": [3.006, 3.006, 13.93], "face": "(0001)", "cells_in_the_ending": 1, "outer_planes_before_relaxing": "W, B at 1.6 Å, B at 2.2 Å", "on_the_relaxed_bare_face": "each element's outermost atom lies at a depth of 0.0 Å for W and 1.5 Å for B", "note": "The lattice lengths are the unstrained crystal's, and the bare levels the strained film's.", "bare_work_function_eV": 5.01}, "fit": "8 cells of WB₂(0001) on 6 of InGaO₃(0001), with [11-20] along [01-10], in 57.3 Å² and 186 atoms; the film is strained by −4.3% and −4.3% in the plane and +2.7% along its normal", "values": {"electron_barrier_eV": -0.18, "hole_barrier_eV": 3.48, "work_of_separation_J_per_m2": 2.95, "shortest_distance_across_A": 2.02, "interface_dipole_eV": 0.48}, "standard_errors": {"electron_barrier_eV": 0.2, "hole_barrier_eV": 0.2, "interface_dipole_eV": 0.2}, "definitions": {"electron_barrier_eV": "The substrate's conduction edge less the Fermi level.", "hole_barrier_eV": "The Fermi level less the substrate's valence edge.", "work_of_separation_J_per_m2": "The energy to part the interface into two relaxed slabs, with the film still strained.", "shortest_distance_across_A": "The shortest distance between an atom of the substrate and one of the film.", "interface_dipole_eV": "How far joining raises the film's levels against the substrate's, from where a common vacuum level puts them.", "standard_errors": "Rough allowances for tied endings, a field in a slab, charge in r²SCAN's bands or a semimetal's gap on the k-mesh. They aren't statistical, and leave out the method's own error."}, "search": ["the learned potential PET-MAD, with D3's dispersion, relaxed 32 placings of 2 pairs of endings, and has a work of separation of 3.47 J/m² for this one", "InGaO₃(0001) is made neutral by a partly filled outer plane, and ends, before relaxing and in 2 cells of its face, in GaO, O₂ at 2.0 Å", "WB₂ ends, before relaxing and in one cell of its face, in W, B at 1.6 Å, B at 2.2 Å"], "other_endings": [], "bonding": "shortest distance across 2.02 Å (W–O, the film's atom first); contacts within 1.17 times their covalent radii and 0.7 Å of both atoms' shortest: W–O 15.7 per nm² at 2.02–2.19 Å, W–Ga 8.7 per nm² at 2.52–2.77 Å", "structure": {"cell_A": [[-4.982, -2.877, 0.0], [4.982, -8.63, 0.0], [0.0, 0.0, 46.08]], "symbols": "Ga O O O In In O O Ga O Ga O O O In In O O Ga O Ga O O O In In O O O Ga Ga O O O In In O O Ga O Ga O O O In In O O Ga O Ga O O O In In O O O Ga Ga O O O In In O O Ga O Ga O O O In In O O Ga O Ga O O O In In O O O Ga B B W B B W B B W B B W B B W B B W B B W B B W B B W B B W B B W B B W B B W B B W B B W B B W B B W B B W B B W B B W B B W B B W B B W B B W B B W B B W B B W B B W B B W B B W B B W B B W", "substrate_atoms": 90, "positions_from_the_learned_potential_A": [[0.37, -7.46, 7.23], [-0.4, -5.99, 6.53], [1.62, -4.82, 9.09], [0.04, -7.65, 9.01], [3.28, -5.78, 10.05], [0.03, -5.73, 10.21], [-0.01, -3.84, 11.21], [-1.65, -6.7, 11.14], [-0.0, -3.84, 13.13], [-1.66, -8.63, 13.13], [-1.66, -6.71, 13.13], [-0.0, -5.75, 13.13], [-0.0, -3.84, 15.09], [-1.66, -6.71, 15.09], [-1.66, -8.63, 16.14], [-0.0, -5.75, 16.14], [1.66, -4.79, 17.19], [-0.0, -7.67, 17.19], [1.66, -4.79, 19.14], [-1.66, -8.63, 19.14], [-0.0, -7.67, 19.14], [-0.0, -5.75, 19.14], [1.61, -4.77, 21.07], [0.08, -7.61, 21.14], [-1.67, -8.6, 21.86], [-0.01, -5.72, 22.25], [-0.05, -3.82, 23.18], [-1.77, -6.94, 23.3], [2.85, -7.56, 25.67], [2.46, -5.26, 24.63], [-1.29, -4.58, 7.23], [-2.06, -3.11, 6.53], [-0.04, -1.94, 9.09], [-1.62, -4.77, 9.01], [1.62, -2.9, 10.05], [-1.63, -2.86, 10.21], [3.31, -9.59, 11.21], [-3.31, -3.83, 11.14], [-1.66, -0.96, 13.13], [1.66, -2.88, 13.13], [-3.32, -3.84, 13.13], [-1.66, -2.88, 13.13], [-1.66, -0.96, 15.09], [-3.32, -3.84, 15.09], [1.66, -2.88, 16.14], [-1.66, -2.88, 16.14], [-0.0, -1.92, 17.19], [-1.66, -4.79, 17.19], [-0.0, -1.92, 19.14], [1.66, -2.88, 19.14], [-1.66, -4.79, 19.14], [-1.66, -2.88, 19.14], [0.05, -1.86, 21.14], [-1.72, -4.9, 21.16], [1.63, -2.89, 22.31], [-1.62, -2.92, 21.96], [-1.85, -1.14, 23.3], [-3.26, -3.62, 23.32], [-2.89, -5.92, 25.72], [-2.67, -2.35, 24.65], [-2.95, -1.71, 7.23], [1.26, -8.86, 6.53], [3.28, -7.69, 9.09], [1.7, -10.52, 9.01], [4.94, -8.65, 10.05], [1.69, -8.61, 10.21], [1.65, -6.72, 11.21], [0.01, -9.58, 11.14], [1.66, -6.71, 13.13], [0.0, 0.0, 13.13], [-0.0, -9.59, 13.13], [1.66, -8.63, 13.13], [1.66, -6.71, 15.09], [-0.0, -9.59, 15.09], [0.0, 0.0, 16.14], [1.66, -8.63, 16.14], [3.32, -7.67, 17.19], [1.66, -10.55, 17.19], [3.32, -7.67, 19.14], [0.0, 0.0, 19.14], [1.66, -10.55, 19.14], [1.66, -8.63, 19.14], [3.35, -7.72, 21.14], [1.63, -10.55, 21.08], [0.01, -0.03, 22.2], [1.7, -8.63, 22.12], [1.77, -6.49, 23.29], [-0.03, -9.54, 23.14], [-0.37, -1.67, 25.71], [0.2, -9.31, 24.93], [-2.06, -7.39, 39.55], [-2.89, -5.95, 39.55], [1.26, -4.52, 37.91], [-2.89, -5.96, 36.29], [1.26, -4.52, 35.66], [-2.89, -5.96, 34.08], [-2.06, -7.39, 32.4], [1.26, -4.52, 32.4], [-2.89, -5.96, 30.73], [1.26, -4.52, 29.15], [-2.89, -5.95, 28.53], [1.23, -4.51, 26.96], [-2.06, -4.52, 39.55], [-2.89, -3.08, 39.55], [-3.72, -4.52, 37.91], [-2.89, -3.08, 36.29], [-3.72, -4.52, 35.66], [-2.89, -3.08, 34.08], [-2.06, -4.52, 32.4], [-3.72, -4.52, 32.4], [-2.89, -3.08, 30.75], [-3.71, -4.52, 29.17], [-2.87, -3.08, 28.53], [-3.7, -4.5, 26.96], [0.43, -5.95, 39.55], [-0.4, -4.52, 39.55], [-1.23, -5.95, 37.91], [-0.4, -4.52, 36.29], [-1.23, -5.96, 35.66], [-0.4, -4.52, 34.08], [0.43, -5.96, 32.4], [-1.23, -5.95, 32.4], [-0.4, -4.52, 30.74], [-1.24, -5.96, 29.16], [-0.41, -4.52, 28.52], [-1.21, -5.94, 26.97], [0.43, -3.08, 39.55], [-0.4, -1.64, 39.55], [-1.23, -3.08, 37.91], [-0.4, -1.64, 36.29], [-1.23, -3.08, 35.66], [-0.4, -1.64, 34.08], [0.43, -3.08, 32.4], [-1.23, -3.08, 32.4], [-0.4, -1.64, 30.73], [-1.22, -3.08, 29.17], [-0.37, -1.65, 28.54], [-1.2, -3.06, 26.98], [-4.55, -3.08, 39.55], [-0.4, -10.27, 39.55], [3.75, -8.83, 37.91], [-0.4, -10.27, 36.29], [3.75, -8.83, 35.66], [-0.4, -10.27, 34.08], [-4.55, -3.08, 32.4], [3.75, -8.83, 32.4], [-0.41, -10.27, 30.73], [3.75, -8.84, 29.15], [-0.4, -10.26, 28.5], [3.78, -8.84, 26.94], [0.43, -8.83, 39.55], [-0.4, -7.39, 39.55], [-1.23, -8.83, 37.91], [-0.4, -7.39, 36.29], [-1.23, -8.83, 35.66], [-0.4, -7.39, 34.08], [0.43, -8.83, 32.4], [-1.23, -8.83, 32.4], [-0.41, -7.4, 30.73], [-1.25, -8.83, 29.15], [-0.43, -7.4, 28.52], [-1.29, -8.85, 26.93], [-2.06, -1.64, 39.55], [2.09, -8.83, 39.55], [1.26, -10.27, 37.91], [2.09, -8.83, 36.29], [1.26, -10.27, 35.66], [2.09, -8.83, 34.08], [-2.06, -1.64, 32.4], [1.26, -10.27, 32.4], [2.09, -8.83, 30.73], [1.26, -10.26, 29.16], [2.09, -8.84, 28.49], [1.3, -10.32, 26.96], [2.92, -7.39, 39.55], [2.09, -5.95, 39.55], [1.26, -7.39, 37.91], [2.09, -5.96, 36.29], [1.26, -7.4, 35.66], [2.09, -5.96, 34.08], [2.92, -7.39, 32.4], [1.26, -7.39, 32.4], [2.08, -5.96, 30.73], [1.24, -7.4, 29.14], [2.06, -5.95, 28.5], [1.24, -7.38, 26.95]], "relaxed_positions_A": [[0.37, -7.46, 7.23], [-0.4, -5.99, 6.53], [1.62, -4.82, 9.09], [0.04, -7.65, 9.01], [3.28, -5.78, 10.05], [0.03, -5.73, 10.21], [-0.01, -3.84, 11.21], [-1.65, -6.7, 11.14], [0.0, -3.84, 13.13], [-1.66, -8.63, 13.13], [-1.66, -6.71, 13.13], [0.0, -5.75, 13.13], [0.0, -3.84, 15.09], [-1.66, -6.71, 15.09], [-1.66, -8.63, 16.14], [0.0, -5.75, 16.14], [1.66, -4.79, 17.19], [0.0, -7.67, 17.19], [1.66, -4.79, 19.14], [-1.66, -8.63, 19.14], [0.0, -7.67, 19.14], [0.0, -5.75, 19.14], [1.61, -4.77, 21.06], [0.07, -7.6, 21.12], [-1.67, -8.59, 21.86], [-0.02, -5.73, 22.29], [-0.05, -3.81, 23.17], [-1.77, -6.92, 23.28], [2.8, -7.57, 25.72], [2.47, -5.28, 24.64], [-1.29, -4.58, 7.23], [-2.06, -3.11, 6.53], [-0.04, -1.94, 9.09], [-1.62, -4.77, 9.01], [1.62, -2.9, 10.05], [-1.63, -2.86, 10.21], [3.31, -9.59, 11.21], [-3.31, -3.83, 11.14], [-1.66, -0.96, 13.13], [1.66, -2.88, 13.13], [-3.32, -3.84, 13.13], [-1.66, -2.88, 13.13], [-1.66, -0.96, 15.09], [-3.32, -3.84, 15.09], [1.66, -2.88, 16.14], [-1.66, -2.88, 16.14], [0.0, -1.92, 17.19], [-1.66, -4.79, 17.19], [0.0, -1.92, 19.14], [1.66, -2.88, 19.14], [-1.66, -4.79, 19.14], [-1.66, -2.88, 19.14], [0.05, -1.86, 21.12], [-1.72, -4.89, 21.14], [1.63, -2.88, 22.31], [-1.61, -2.92, 21.97], [-1.8, -1.12, 23.28], [-3.25, -3.61, 23.32], [-2.89, -5.93, 25.77], [-2.69, -2.28, 24.66], [-2.95, -1.71, 7.23], [1.26, -8.86, 6.53], [3.28, -7.69, 9.09], [1.7, -10.52, 9.01], [4.94, -8.65, 10.05], [1.69, -8.61, 10.21], [1.65, -6.72, 11.21], [0.01, -9.58, 11.14], [1.66, -6.71, 13.13], [0.0, 0.0, 13.13], [0.0, -9.59, 13.13], [1.66, -8.63, 13.13], [1.66, -6.71, 15.09], [0.0, -9.59, 15.09], [0.0, 0.0, 16.14], [1.66, -8.63, 16.14], [3.32, -7.67, 17.19], [1.66, -10.55, 17.19], [3.32, -7.67, 19.14], [0.0, 0.0, 19.14], [1.66, -10.55, 19.14], [1.66, -8.63, 19.14], [3.36, -7.72, 21.11], [1.64, -10.53, 21.08], [0.01, -0.03, 22.22], [1.71, -8.61, 22.13], [1.78, -6.53, 23.26], [-0.03, -9.52, 23.12], [-0.37, -1.67, 25.76], [0.21, -9.27, 24.94], [-2.07, -7.41, 39.6], [-2.9, -5.98, 39.6], [1.25, -4.54, 37.96], [-2.9, -5.98, 36.34], [1.25, -4.54, 35.71], [-2.9, -5.98, 34.13], [-2.07, -7.41, 32.45], [1.25, -4.54, 32.45], [-2.9, -5.98, 30.77], [1.25, -4.54, 29.16], [-2.9, -5.97, 28.56], [1.22, -4.52, 26.99], [-2.07, -4.54, 39.6], [-2.9, -3.1, 39.6], [-3.73, -4.54, 37.96], [-2.9, -3.1, 36.34], [-3.73, -4.54, 35.71], [-2.9, -3.1, 34.13], [-2.07, -4.54, 32.45], [-3.73, -4.54, 32.45], [-2.89, -3.1, 30.81], [-3.71, -4.53, 29.18], [-2.88, -3.09, 28.56], [-3.71, -4.53, 26.98], [0.42, -5.98, 39.6], [-0.41, -4.54, 39.6], [-1.24, -5.97, 37.96], [-0.41, -4.54, 36.34], [-1.24, -5.98, 35.71], [-0.41, -4.54, 34.13], [0.42, -5.98, 32.45], [-1.24, -5.98, 32.45], [-0.4, -4.53, 30.81], [-1.24, -5.98, 29.17], [-0.42, -4.54, 28.55], [-1.23, -5.96, 27.01], [0.42, -3.1, 39.6], [-0.41, -1.66, 39.6], [-1.24, -3.1, 37.96], [-0.41, -1.66, 36.34], [-1.24, -3.1, 35.71], [-0.41, -1.66, 34.13], [0.42, -3.1, 32.45], [-1.24, -3.1, 32.45], [-0.41, -1.67, 30.77], [-1.23, -3.1, 29.17], [-0.39, -1.67, 28.57], [-1.21, -3.07, 27.02], [-4.56, -3.1, 39.6], [-0.41, -10.29, 39.6], [3.74, -8.85, 37.96], [-0.41, -10.29, 36.34], [3.74, -8.85, 35.71], [-0.41, -10.29, 34.13], [-4.56, -3.1, 32.45], [3.74, -8.85, 32.45], [-0.41, -10.29, 30.77], [3.74, -8.85, 29.15], [-0.4, -10.29, 28.52], [3.76, -8.85, 26.98], [0.42, -8.85, 39.6], [-0.41, -7.41, 39.6], [-1.24, -8.85, 37.96], [-0.41, -7.41, 36.34], [-1.24, -8.85, 35.71], [-0.41, -7.41, 34.13], [0.42, -8.85, 32.45], [-1.24, -8.85, 32.45], [-0.41, -7.42, 30.77], [-1.25, -8.85, 29.16], [-0.44, -7.42, 28.55], [-1.28, -8.87, 26.94], [-2.07, -1.66, 39.6], [2.08, -8.85, 39.6], [1.25, -10.29, 37.96], [2.08, -8.85, 36.34], [1.25, -10.29, 35.71], [2.08, -8.85, 34.13], [-2.07, -1.66, 32.45], [1.25, -10.29, 32.45], [2.08, -8.85, 30.76], [1.25, -10.29, 29.16], [2.08, -8.86, 28.51], [1.28, -10.33, 26.99], [2.91, -7.41, 39.6], [2.08, -5.98, 39.6], [1.25, -7.41, 37.96], [2.08, -5.98, 36.34], [1.25, -7.42, 35.71], [2.08, -5.98, 34.13], [2.91, -7.41, 32.45], [1.25, -7.41, 32.45], [2.08, -5.98, 30.77], [1.23, -7.42, 29.15], [2.06, -5.97, 28.52], [1.24, -7.38, 26.99]], "largest_force_eV_per_A": 0.028}, "notes_on_the_results": {"warnings": ["InGaO₃'s bare levels, and so the dipole, are those of its partly filled plane, and may be far from a real surface's. So may the line-up, where the crystals hardly bond.", "The Fermi level has reached r²SCAN's own conduction band, whose carriers hold it back, so the barriers are less sure. The edges are read just behind the relaxed atoms.", "A negative barrier's size isn't reliable, since the edges were corrected after the charge had settled, and the k-mesh misses the band's extremum. It means that there is little or no barrier, and that the other is about the gap.", "The joined cell has rearranged, moving an atom of O in InGaO₃ by 2.0 Å, and another search could end elsewhere.", "The crystals have begun to react or mix, and the values include that. These atoms have lost at least half of their shortest bonds to their own crystal, and are bonded to the other: 3 O of InGaO₃ (from Ga to W) and 1 Ga of InGaO₃ (from O to W)."]}, "run_times": ["structure search with the learned potential PET-MAD and D3 (186 atoms): 425 s on 16 vCPUs (AMD EPYC).", "r²SCAN+rVV10 potentials and edges of a bulk crystal in our DFT code (10 atoms): 6 s on 16 vCPUs (AMD EPYC).", "HSE06 band edges of a bulk crystal in our DFT code (10 atoms): 8 s on 16 vCPUs (AMD EPYC).", "r²SCAN+rVV10 relaxation of a slab in our DFT code, 3 runs (90 to 186 atoms): 108 to 643 s each on 16 vCPUs (Intel Xeon).", "r²SCAN+rVV10 single point of a slab in our DFT code (186 atoms): 289 s on 60 vCPUs (Intel Xeon).", "r²SCAN+rVV10 single point of a slab in our DFT code, 2 runs (90 to 96 atoms): 87 to 195 s each on 16 vCPUs (AMD EPYC, Intel Xeon)."]}